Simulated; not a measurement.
{"series": "Wet etching by HF with H₃O⁺, with 3 further water molecules: B⁻–OSiH₃, with OH or F on the centre", "what_changes": "the number of F groups on the centre", "about": "These values are gathered from the members' own records, and the series may have further members that aren't given here. A pair of members is compared in the methods that have both. The methods disagree on it if two put it in opposite orders, each by more than any stated margin, and it's otherwise too close to tell if one is within that margin. Signs are counted likewise. A percentage is null where the mean size is within the margin. Agreement between methods doesn't show that they're right.", "quantities": [{"quantity": "the free-energy barrier at 25 °C, in kJ/mol, as the largest rise from the separate reactants, their complex or an intermediate", "methods_and_checks": ["Each cluster is a free molecule, whose name gives the bond that breaks after a dash, or as atoms 1 and 2 of its SMILES, and one step's rate isn't a film's etch rate. The functionals' values are def2-TZVPD single points by PySCF 2.15.1, in SMD water unless another continuum is named, on B3LYP-D4's structures, which a learned potential proposed, and with B3LYP-D4's vibrations. Any CCSD(T) is Psi4 1.11's DLPNO, with MP2's correction to the basis limit and ωB97M-V's solvation. The separate reactants are the cluster alone, and the etchant with its waters, each at 1 mol/L but for water, which is pure. Every method's barrier is along the path whose top is the lowest found by ωB97M-V, though it may start from a minimum beside that path, and every method's highest free energy is on that same path, which needn't be the lowest by the other methods. These calculations missed their check against measurements. ωB97M-V's barriers are 13 kJ/mol (17%) off on average for molecules in water, and order 49 of 53 clearly different pairs rightly, but its differences are about as far off as the measured ones are large. Against films' etch rates it's 27 kJ/mol (30%) off for Si, Ge and their compounds, and 44 (54%) too low for metals' oxides. It orders only 24 of 35 clear pairs of films rightly, and wrongly makes nitride faster than silica in dilute HF, and Ge slower than Si in H₂O₂.", "The etchant's parts start together, and the cost of bringing them together from a dilute bath is left out."], "members": [{"member": "[B(OH)₃–OSiH₃]⁻", "note": "Dissociative. Its zero leaves out the coming together of HF and H₃O⁺ from a dilute bath, whose free energy is +21 kJ/mol by ωB97M-V at 1 mol/L, from three waters round each.", "ωB97M-V": 30.1, "PBE0-D3(BJ)": 37.0, "r²SCAN-D4": 28.3, "LC-ωPBE-D3(BJ)": 34.9, "ωB97M-V in C-PCM": 37.5}, {"member": "[B(OH)F₂–OSiH₃]⁻", "note": "Dissociative. Its zero leaves out the coming together of HF and H₃O⁺ from a dilute bath, whose free energy is +21 kJ/mol by ωB97M-V at 1 mol/L, from three waters round each.", "ωB97M-V": 50.7, "PBE0-D3(BJ)": 54.8, "r²SCAN-D4": 51.1, "LC-ωPBE-D3(BJ)": 60.2, "CCSD(T)": 50.9, "ωB97M-V in C-PCM": 50.2}], "agreement": {"margin": 4.0, "all methods": {"on_each_member's_sign": {"agree": 2, "disagree": 0}, "on_each_pair's_order": {"agree": 1, "disagree": 0}}, "PBE0-D3(BJ) against ωB97M-V": {"on_each_member's_sign": {"agree": 2, "disagree": 0}, "on_each_pair's_order": {"agree": 1, "disagree": 0}, "mean_difference": 5.5, "mean_absolute_difference_as_percent_of_the_mean_size": 13.6, "mean_absolute_difference_in_changes_between_members_as_percent_of_their_mean_size": 13.6}, "r²SCAN-D4 against ωB97M-V": {"on_each_member's_sign": {"agree": 2, "disagree": 0}, "on_each_pair's_order": {"agree": 1, "disagree": 0}, "mean_difference": -0.7, "mean_absolute_difference_as_percent_of_the_mean_size": 2.7, "mean_absolute_difference_in_changes_between_members_as_percent_of_their_mean_size": 10.7}, "LC-ωPBE-D3(BJ) against ωB97M-V": {"on_each_member's_sign": {"agree": 2, "disagree": 0}, "on_each_pair's_order": {"agree": 1, "disagree": 0}, "mean_difference": 7.15, "mean_absolute_difference_as_percent_of_the_mean_size": 17.7, "mean_absolute_difference_in_changes_between_members_as_percent_of_their_mean_size": 22.8}, "ωB97M-V in C-PCM against ωB97M-V": {"on_each_member's_sign": {"agree": 2, "disagree": 0}, "on_each_pair's_order": {"agree": 1, "disagree": 0}, "mean_difference": 3.45, "mean_absolute_difference_as_percent_of_the_mean_size": 9.8, "mean_absolute_difference_in_changes_between_members_as_percent_of_their_mean_size": 38.3}}}, {"quantity": "the path's highest free energy above the separate reactants at 25 °C, in kJ/mol", "methods_and_checks": ["Each cluster is a free molecule, whose name gives the bond that breaks after a dash, or as atoms 1 and 2 of its SMILES, and one step's rate isn't a film's etch rate. The functionals' values are def2-TZVPD single points by PySCF 2.15.1, in SMD water unless another continuum is named, on B3LYP-D4's structures, which a learned potential proposed, and with B3LYP-D4's vibrations. Any CCSD(T) is Psi4 1.11's DLPNO, with MP2's correction to the basis limit and ωB97M-V's solvation. The separate reactants are the cluster alone, and the etchant with its waters, each at 1 mol/L but for water, which is pure. Every method's barrier is along the path whose top is the lowest found by ωB97M-V, though it may start from a minimum beside that path, and every method's highest free energy is on that same path, which needn't be the lowest by the other methods. These calculations missed their check against measurements. ωB97M-V's barriers are 13 kJ/mol (17%) off on average for molecules in water, and order 49 of 53 clearly different pairs rightly, but its differences are about as far off as the measured ones are large. Against films' etch rates it's 27 kJ/mol (30%) off for Si, Ge and their compounds, and 44 (54%) too low for metals' oxides. It orders only 24 of 35 clear pairs of films rightly, and wrongly makes nitride faster than silica in dilute HF, and Ge slower than Si in H₂O₂.", "The etchant's parts start together, and the cost of bringing them together from a dilute bath is left out."], "members": [{"member": "[B(OH)₃–OSiH₃]⁻", "ωB97M-V": -8.1, "PBE0-D3(BJ)": -12.5, "r²SCAN-D4": -15.3, "LC-ωPBE-D3(BJ)": -4.1, "ωB97M-V in C-PCM": -31.5}, {"member": "[B(OH)F₂–OSiH₃]⁻", "ωB97M-V": 38.2, "PBE0-D3(BJ)": 40.6, "r²SCAN-D4": 37.2, "LC-ωPBE-D3(BJ)": 51.2, "CCSD(T)": 34.0, "ωB97M-V in C-PCM": 19.6}], "agreement": {"margin": 4.0, "all methods": {"on_each_member's_sign": {"agree": 2, "disagree": 0}, "on_each_pair's_order": {"agree": 1, "disagree": 0}}, "PBE0-D3(BJ) against ωB97M-V": {"on_each_member's_sign": {"agree": 2, "disagree": 0}, "on_each_pair's_order": {"agree": 1, "disagree": 0}, "mean_difference": -1.0, "mean_absolute_difference_as_percent_of_the_mean_size": 14.7, "mean_absolute_difference_in_changes_between_members_as_percent_of_their_mean_size": 14.7}, "r²SCAN-D4 against ωB97M-V": {"on_each_member's_sign": {"agree": 2, "disagree": 0}, "on_each_pair's_order": {"agree": 1, "disagree": 0}, "mean_difference": -4.1, "mean_absolute_difference_as_percent_of_the_mean_size": 17.7, "mean_absolute_difference_in_changes_between_members_as_percent_of_their_mean_size": 13.4}, "LC-ωPBE-D3(BJ) against ωB97M-V": {"on_each_member's_sign": {"agree": 2, "disagree": 0}, "on_each_pair's_order": {"agree": 1, "disagree": 0}, "mean_difference": 8.5, "mean_absolute_difference_as_percent_of_the_mean_size": 36.7, "mean_absolute_difference_in_changes_between_members_as_percent_of_their_mean_size": 19.4}, "ωB97M-V in C-PCM against ωB97M-V": {"on_each_member's_sign": {"agree": 2, "disagree": 0}, "on_each_pair's_order": {"agree": 1, "disagree": 0}, "mean_difference": -21.0, "mean_absolute_difference_as_percent_of_the_mean_size": 90.7, "mean_absolute_difference_in_changes_between_members_as_percent_of_their_mean_size": 10.4}}}]}